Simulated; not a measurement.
{"solid": "TaBr5", "about": "A crystal that was tested as a rival to conductors in their atomic layer deposition. It may be unstable, or no solid at these temperatures. It was relaxed from 2 structures of databases, of which the lowest goes on, with no shaking. No other forms were searched, so this needn't be the lowest or the usual one.", "method": "Plane-wave PAW DFT, with no Hubbard U or spin–orbit coupling. rev-vdW-DF2 made the structures, and the other functionals are single points on those. Each energy had a search for lower electronic states, and is extrapolated to no smearing. optB88-vdW is close kin to rev-vdW-DF2, so their agreement shows little, and RPBE has no dispersion, which leaves layered and molecular crystals strained or unbound. Every functional's thermal terms come from rev-vdW-DF2's harmonic phonons (by phonopy), at a fixed volume, with no electronic, magnetic or configurational entropy. Melting, sublimation and other changes of phase are ignored.", "lab_check": "This sort of solid hasn't been checked against measurements here.", "formation_in_eV_an_atom": {"from": "solid Ta and Br₂ as an ideal gas at 1 bar", "static_energy": {"rev-vdW-DF2": -1.181, "r²SCAN+rVV10": -1.308, "optB88-vdW": -1.263, "RPBE": -0.915}, "agreement_on_that": "The methods agree on the sign, and range over 0.39 eV an atom, or 34% of their mean.", "enthalpy_at_298_K": {"rev-vdW-DF2": -1.164, "r²SCAN+rVV10": -1.291, "optB88-vdW": -1.246, "RPBE": -0.899}, "free_energy_at_200_°C": {"rev-vdW-DF2": -0.856, "r²SCAN+rVV10": -0.983, "optB88-vdW": -0.938, "RPBE": -0.59}, "free_energy_at_300_°C": {"rev-vdW-DF2": -0.793, "r²SCAN+rVV10": -0.92, "optB88-vdW": -0.875, "RPBE": -0.527}, "free_energy_at_400_°C": {"rev-vdW-DF2": -0.731, "r²SCAN+rVV10": -0.858, "optB88-vdW": -0.813, "RPBE": -0.466}}, "in_rev-vdW-DF2": {"space_group": "Pnma (62)", "volume_in_Å³_an_atom": 31.65, "shortest_distances_in_Å": {"Br–Ta": 2.431}, "structure": {"cell": {"a_Å": 13.049, "b_Å": 18.834, "c_Å": 6.182, "alpha": 90.0, "beta": 90.0, "gamma": 90.0}, "fractional_positions": "Ta 0.1248 0.1397 0.9948; Ta 0.1248 0.3603 0.9948; Ta 0.6248 0.1397 0.5052; Ta 0.3752 0.8603 0.4948; Ta 0.3752 0.6397 0.4948; Ta 0.6248 0.3603 0.5052; Ta 0.8752 0.6397 0.0052; Ta 0.8752 0.8603 0.0052; Br 0.7206 0.8480 0.2368; Br 0.2083 0.4425 0.2417; Br 0.5413 0.4421 0.7532; Br 0.2973 0.7500 0.7251; Br 0.0295 0.8481 0.7726; Br 0.7794 0.3480 0.7368; Br 0.9530 0.7500 0.2352; Br 0.2027 0.2500 0.2251; Br 0.2206 0.8480 0.2632; Br 0.2083 0.0575 0.2417; Br 0.9705 0.1519 0.2274; Br 0.9587 0.5579 0.2532; Br 0.2917 0.9425 0.7417; Br 0.4587 0.5579 0.2468; Br 0.7083 0.0575 0.2583; Br 0.2917 0.5575 0.7417; Br 0.5295 0.8481 0.7274; Br 0.7917 0.9425 0.7583; Br 0.5295 0.6519 0.7274; Br 0.5413 0.0579 0.7532; Br 0.7027 0.2500 0.2749; Br 0.7917 0.5575 0.7583; Br 0.0413 0.4421 0.7468; Br 0.7973 0.7500 0.7749; Br 0.4587 0.9421 0.2468; Br 0.7794 0.1520 0.7368; Br 0.0413 0.0579 0.7468; Br 0.4705 0.1519 0.2726; Br 0.2794 0.3480 0.7632; Br 0.9587 0.9421 0.2532; Br 0.4530 0.7500 0.2648; Br 0.5470 0.2500 0.7352; Br 0.2206 0.6520 0.2632; Br 0.9705 0.3481 0.2274; Br 0.0295 0.6519 0.7726; Br 0.4705 0.3481 0.2726; Br 0.0470 0.2500 0.7648; Br 0.2794 0.1520 0.7632; Br 0.7083 0.4425 0.2583; Br 0.7206 0.6520 0.2368"}, "other_forms": [{"space_group": "C2/m (12)", "higher_by_eV_an_atom": 0.0}], "phonons": {"atoms_in_the_supercell": 96, "highest_in_cm⁻¹_with_no_LO–TO_splitting": 261, "zero_point_energy_in_eV_an_atom": 0.021, "entropy_at_298_K_in_J/K_a_mole_of_formula_units": 275.9}}, "Kohn–Sham_gap_in_eV_on_the_k-mesh,_which_can_miss_the_band_edges_or_a_crossing": {"rev-vdW-DF2": 1.87, "r²SCAN+rVV10": 2.19, "optB88-vdW": 1.88, "RPBE": 1.98}, "run_times": ["rev-vdW-DF2 relaxation of a crystal, 2 runs (36 to 48 atoms): 20 to 34 s each on 16 vCPUs (AMD EPYC).", "rev-vdW-DF2 single point, with a search for lower electronic states, 2 runs (36 to 48 atoms): 20 to 41 s each on 16 vCPUs (AMD EPYC).", "r²SCAN+rVV10 single point, with a search for lower electronic states (48 atoms): 55 s on 16 vCPUs (AMD EPYC).", "optB88-vdW single point, with a search for lower electronic states (48 atoms): 41 s on 16 vCPUs (AMD EPYC).", "RPBE single point, with a search for lower electronic states (48 atoms): 35 s on 16 vCPUs (AMD EPYC).", "rev-vdW-DF2 forces for phonopy's finite displacements, in the DFT code (96 atoms): 261 s on 16 vCPUs (AMD EPYC)."]}